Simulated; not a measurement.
{"property": "local vibrational modes of a defect", "host": "germanium", "formula": "Ge", "defect": "P on a site of Ge paired with a vacancy of Ge", "symbol": "P_Ge–v_Ge", "charge": "-1", "method": "Plane-wave PAW DFT in VASP 6.6.1, in the meta-GGA r²SCAN, was to relax the defect in a supercell, of 64 sites with a 2×2×2 k-mesh, and find its modes by finite displacements. The form and spin that it starts from were the lowest at this charge in HSE06, in a search of many sites, shapes and spins in our DFT code, on an earlier build, in which this charge is stable for some Fermi levels. That leaves out states whose carrier spreads into the host's bands. Such a search misses a lower form in about 4% of cases.", "no_result_in_r²SCAN_in_that_cell": "Its highest filled level and its lowest empty one nearly coincide. So it has no wavenumbers here, which doesn't show that the real defect lacks local modes.", "run_times": ["r²SCAN relaxation, force constants and local modes, in VASP, with no result: 2,368 s on 32 vCPUs (Intel Xeon)."]}